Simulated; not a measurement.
{"series": "Pairs of Mn on a site of Ga with a defect between the sites in wurtzite GaN, at the charge +1", "what_changes": "the partner", "about": "These values are gathered from the members' own records, and the series may have further members that aren't given here. A pair of members is compared in the methods that have both. The methods disagree on it if two put it in opposite orders, each by more than any stated margin, and it's otherwise too close to tell if one is within that margin. Signs are counted likewise. A percentage is null where the mean size is within the margin. Agreement between methods doesn't show that they're right.", "quantities": [{"quantity": "the relaxation volume with the Fermi level tied to the conduction band's edge, in Å³", "methods_and_checks": ["Plane-wave PAW DFT, from supercells' stresses, with each method on its own lattice. Against measurements, and as a share of their mean size, HSE06 missed the volumes of 12 dopants in Si, Ge, GaAs and diamond by 20% on average, the pressure shifts of 16 levels in Si, Ge, GaAs and InP by 19%, and the traceless dipoles of 6 defects in Si and diamond by 26%, with every clear sign right. Most of those levels' shifts are largely the band's own. No other host was checked, and so no oxide or nitride."], "members": [{"member": "an interstitial Be", "HSE06": 15.0, "DD-r²SCAN": 15.0, "r²SCAN": 14.6}, {"member": "an interstitial F", "HSE06": 12.3, "DD-r²SCAN": 12.6, "r²SCAN": 11.9}, {"member": "an interstitial H", "HSE06": 13.5, "DD-r²SCAN": 13.4, "r²SCAN": 13.2}, {"member": "an interstitial Li", "HSE06": 12.2, "DD-r²SCAN": 12.2, "r²SCAN": 12.1}, {"member": "an interstitial N", "HSE06": 16.8, "DD-r²SCAN": 16.7, "r²SCAN": 16.3}], "agreement": {"margin": 0.7, "all methods": {"on_each_member's_sign": {"agree": 5, "disagree": 0}, "on_each_pair's_order": {"agree": 9, "disagree": 0, "too_close_to_tell": 1}}, "DD-r²SCAN against HSE06": {"on_each_member's_sign": {"agree": 5, "disagree": 0}, "on_each_pair's_order": {"agree": 9, "disagree": 0, "too_close_to_tell": 1}, "mean_difference": 0.02, "mean_absolute_difference_as_percent_of_the_mean_size": 0.7, "mean_absolute_difference_in_changes_between_members_as_percent_of_their_mean_size": 7.6}, "r²SCAN against HSE06": {"on_each_member's_sign": {"agree": 5, "disagree": 0}, "on_each_pair's_order": {"agree": 9, "disagree": 0, "too_close_to_tell": 1}, "mean_difference": -0.34, "mean_absolute_difference_as_percent_of_the_mean_size": 2.4, "mean_absolute_difference_in_changes_between_members_as_percent_of_their_mean_size": 7.6}}}]}